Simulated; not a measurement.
{"series": "Pairs of a vacancy of In with a defect on a site of In in zinc-blende InP, at the charge -1", "what_changes": "the partner", "about": "These values are gathered from the members' own records, and the series may have further members that aren't given here. A pair of members is compared in the methods that have both. The methods disagree on it if two put it in opposite orders, each by more than any stated margin, and it's otherwise too close to tell if one is within that margin. Signs are counted likewise. A percentage is null where the mean size is within the margin. Agreement between methods doesn't show that they're right.", "quantities": [{"quantity": "the relaxation volume with the Fermi level tied to the valence band's edge, in Å³", "methods_and_checks": ["Plane-wave PAW DFT, from supercells' stresses, with each method on its own lattice. Against measurements, and as a share of their mean size, HSE06 missed the volumes of 12 dopants in Si, Ge, GaAs and diamond by 20% on average, the pressure shifts of 16 levels in Si, Ge, GaAs and InP by 19%, and the traceless dipoles of 6 defects in Si and diamond by 26%, with every clear sign right. Most of those levels' shifts are largely the band's own. No other host was checked, and so no oxide or nitride."], "members": [{"member": "P on a site of In", "HSE06": -37.4, "DD-r²SCAN": -37.2, "r²SCAN": -38.0}, {"member": "Si on a site of In", "HSE06": -32.1, "DD-r²SCAN": -32.6, "r²SCAN": -34.4}, {"member": "Sn on a site of In", "HSE06": -15.6, "DD-r²SCAN": -16.1, "r²SCAN": -17.7}], "agreement": {"margin": 0.7, "all methods": {"on_each_member's_sign": {"agree": 3, "disagree": 0}, "on_each_pair's_order": {"agree": 3, "disagree": 0}}, "DD-r²SCAN against HSE06": {"on_each_member's_sign": {"agree": 3, "disagree": 0}, "on_each_pair's_order": {"agree": 3, "disagree": 0}, "mean_difference": -0.267, "mean_absolute_difference_as_percent_of_the_mean_size": 1.4, "mean_absolute_difference_in_changes_between_members_as_percent_of_their_mean_size": 3.2}, "r²SCAN against HSE06": {"on_each_member's_sign": {"agree": 3, "disagree": 0}, "on_each_pair's_order": {"agree": 3, "disagree": 0}, "mean_difference": -1.67, "mean_absolute_difference_as_percent_of_the_mean_size": 5.9, "mean_absolute_difference_in_changes_between_members_as_percent_of_their_mean_size": 7.8}}}]}